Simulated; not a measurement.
{"series": "Wet etching by F⁻, with no further water molecules: MH₂ with two M′H₃ groups, one of which leaves", "what_changes": "the elements M and M′", "about": "These values are gathered from the members' own records, and the series may have further members that aren't given here. A pair of members is compared in the methods that have both. The methods disagree on it if two put it in opposite orders, each by more than any stated margin, and it's otherwise too close to tell if one is within that margin. Signs are counted likewise. A percentage is null where the mean size is within the margin. Agreement between methods doesn't show that they're right.", "quantities": [{"quantity": "the free-energy barrier at 25 °C, in kJ/mol, as the largest rise from the separate reactants, their complex or an intermediate", "methods_and_checks": ["Each cluster is a free molecule, whose name gives the bond that breaks after a dash, or as atoms 1 and 2 of its SMILES, and one step's rate isn't a film's etch rate. The functionals' values are def2-TZVPD single points by PySCF 2.15.1, in SMD water unless another continuum is named, on B3LYP-D4's structures, which a learned potential proposed, and with B3LYP-D4's vibrations. Any CCSD(T) is Psi4 1.11's DLPNO, with MP2's correction to the basis limit and ωB97M-V's solvation. The separate reactants are the cluster alone, and the etchant with its waters, each at 1 mol/L but for water, which is pure. Every method's barrier is along the path whose top is the lowest found by ωB97M-V, though it may start from a minimum beside that path, and every method's highest free energy is on that same path, which needn't be the lowest by the other methods. These calculations missed their check against measurements. ωB97M-V's barriers are 13 kJ/mol (17%) off on average for molecules in water, and order 49 of 53 clearly different pairs rightly, but its differences are about as far off as the measured ones are large. Against films' etch rates it's 27 kJ/mol (30%) off for Si, Ge and their compounds, and 44 (54%) too low for metals' oxides. It orders only 24 of 35 clear pairs of films rightly, and wrongly makes nitride faster than silica in dilute HF, and Ge slower than Si in H₂O₂.", "The continuum alone hydrates a small ion too weakly, so with few waters the separate reactants lie too high, by tens of kJ/mol where there are none, and the levels above them are too low. The barrier can still be much higher, with so little water to carry a proton or hydrate the group that leaves."], "members": [{"member": "SiH₂(SiH₃)–SiH₃", "note": "Associative. Its record lists a doubt.", "ωB97M-V": 51.1, "PBE0-D3(BJ)": 62.0, "r²SCAN-D4": 60.1, "LC-ωPBE-D3(BJ)": 66.2, "CCSD(T)": 50.4, "ωB97M-V in C-PCM": 52.2}, {"member": "SiH₂(GeH₃)–GeH₃", "note": "Associative. Its record lists a doubt.", "ωB97M-V": 24.5, "PBE0-D3(BJ)": 35.7, "r²SCAN-D4": 31.7, "LC-ωPBE-D3(BJ)": 38.3, "CCSD(T)": 24.8, "ωB97M-V in C-PCM": 31.4}, {"member": "GeH₂(SiH₃)–SiH₃", "note": "Direct. Its record lists a doubt.", "ωB97M-V": 94.7, "PBE0-D3(BJ)": 104.0, "r²SCAN-D4": 96.5, "LC-ωPBE-D3(BJ)": 120.0, "CCSD(T)": 102.6, "ωB97M-V in C-PCM": 97.2}, {"member": "GeH₂(GeH₃)–GeH₃", "note": "Direct. Its record lists a doubt.", "ωB97M-V": 59.2, "PBE0-D3(BJ)": 68.4, "r²SCAN-D4": 57.2, "LC-ωPBE-D3(BJ)": 84.8, "CCSD(T)": 63.7, "ωB97M-V in C-PCM": 61.6}], "agreement": {"margin": 4.0, "all methods": {"on_each_member's_sign": {"agree": 4, "disagree": 0}, "on_each_pair's_order": {"agree": 5, "disagree": 0, "too_close_to_tell": 1}}, "PBE0-D3(BJ) against ωB97M-V": {"on_each_member's_sign": {"agree": 4, "disagree": 0}, "on_each_pair's_order": {"agree": 6, "disagree": 0}, "mean_difference": 10.2, "mean_absolute_difference_as_percent_of_the_mean_size": 17.7, "mean_absolute_difference_in_changes_between_members_as_percent_of_their_mean_size": 3.5}, "r²SCAN-D4 against ωB97M-V": {"on_each_member's_sign": {"agree": 4, "disagree": 0}, "on_each_pair's_order": {"agree": 5, "disagree": 0, "too_close_to_tell": 1}, "mean_difference": 4.0, "mean_absolute_difference_as_percent_of_the_mean_size": 8.7, "mean_absolute_difference_in_changes_between_members_as_percent_of_their_mean_size": 17.6}, "LC-ωPBE-D3(BJ) against ωB97M-V": {"on_each_member's_sign": {"agree": 4, "disagree": 0}, "on_each_pair's_order": {"agree": 6, "disagree": 0}, "mean_difference": 19.9, "mean_absolute_difference_as_percent_of_the_mean_size": 34.8, "mean_absolute_difference_in_changes_between_members_as_percent_of_their_mean_size": 20.9}, "CCSD(T) against ωB97M-V": {"on_each_member's_sign": {"agree": 4, "disagree": 0}, "on_each_pair's_order": {"agree": 6, "disagree": 0}, "mean_difference": 3.0, "mean_absolute_difference_as_percent_of_the_mean_size": 5.8, "mean_absolute_difference_in_changes_between_members_as_percent_of_their_mean_size": 13.7}, "ωB97M-V in C-PCM against ωB97M-V": {"on_each_member's_sign": {"agree": 4, "disagree": 0}, "on_each_pair's_order": {"agree": 6, "disagree": 0}, "mean_difference": 3.22, "mean_absolute_difference_as_percent_of_the_mean_size": 5.6, "mean_absolute_difference_in_changes_between_members_as_percent_of_their_mean_size": 8.0}}}, {"quantity": "the path's highest free energy above the separate reactants at 25 °C, in kJ/mol", "methods_and_checks": ["Each cluster is a free molecule, whose name gives the bond that breaks after a dash, or as atoms 1 and 2 of its SMILES, and one step's rate isn't a film's etch rate. The functionals' values are def2-TZVPD single points by PySCF 2.15.1, in SMD water unless another continuum is named, on B3LYP-D4's structures, which a learned potential proposed, and with B3LYP-D4's vibrations. Any CCSD(T) is Psi4 1.11's DLPNO, with MP2's correction to the basis limit and ωB97M-V's solvation. The separate reactants are the cluster alone, and the etchant with its waters, each at 1 mol/L but for water, which is pure. Every method's barrier is along the path whose top is the lowest found by ωB97M-V, though it may start from a minimum beside that path, and every method's highest free energy is on that same path, which needn't be the lowest by the other methods. These calculations missed their check against measurements. ωB97M-V's barriers are 13 kJ/mol (17%) off on average for molecules in water, and order 49 of 53 clearly different pairs rightly, but its differences are about as far off as the measured ones are large. Against films' etch rates it's 27 kJ/mol (30%) off for Si, Ge and their compounds, and 44 (54%) too low for metals' oxides. It orders only 24 of 35 clear pairs of films rightly, and wrongly makes nitride faster than silica in dilute HF, and Ge slower than Si in H₂O₂.", "The continuum alone hydrates a small ion too weakly, so with few waters the separate reactants lie too high, by tens of kJ/mol where there are none, and the levels above them are too low. The barrier can still be much higher, with so little water to carry a proton or hydrate the group that leaves."], "members": [{"member": "SiH₂(SiH₃)–SiH₃", "ωB97M-V": 24.4, "PBE0-D3(BJ)": 37.3, "r²SCAN-D4": 28.3, "LC-ωPBE-D3(BJ)": 54.3, "CCSD(T)": 28.3, "ωB97M-V in C-PCM": 23.5}, {"member": "SiH₂(GeH₃)–GeH₃", "ωB97M-V": 20.0, "PBE0-D3(BJ)": 23.9, "r²SCAN-D4": 17.8, "LC-ωPBE-D3(BJ)": 24.8, "CCSD(T)": 23.7, "ωB97M-V in C-PCM": 21.7}, {"member": "GeH₂(SiH₃)–SiH₃", "ωB97M-V": 94.7, "PBE0-D3(BJ)": 104.0, "r²SCAN-D4": 96.5, "LC-ωPBE-D3(BJ)": 120.0, "CCSD(T)": 102.6, "ωB97M-V in C-PCM": 97.2}, {"member": "GeH₂(GeH₃)–GeH₃", "ωB97M-V": 59.2, "PBE0-D3(BJ)": 68.4, "r²SCAN-D4": 57.2, "LC-ωPBE-D3(BJ)": 84.8, "CCSD(T)": 63.7, "ωB97M-V in C-PCM": 61.6}], "agreement": {"margin": 4.0, "all methods": {"on_each_member's_sign": {"agree": 4, "disagree": 0}, "on_each_pair's_order": {"agree": 5, "disagree": 0, "too_close_to_tell": 1}}, "PBE0-D3(BJ) against ωB97M-V": {"on_each_member's_sign": {"agree": 4, "disagree": 0}, "on_each_pair's_order": {"agree": 6, "disagree": 0}, "mean_difference": 8.82, "mean_absolute_difference_as_percent_of_the_mean_size": 17.8, "mean_absolute_difference_in_changes_between_members_as_percent_of_their_mean_size": 10.5}, "r²SCAN-D4 against ωB97M-V": {"on_each_member's_sign": {"agree": 4, "disagree": 0}, "on_each_pair's_order": {"agree": 6, "disagree": 0}, "mean_difference": 0.375, "mean_absolute_difference_as_percent_of_the_mean_size": 5.0, "mean_absolute_difference_in_changes_between_members_as_percent_of_their_mean_size": 8.5}, "LC-ωPBE-D3(BJ) against ωB97M-V": {"on_each_member's_sign": {"agree": 4, "disagree": 0}, "on_each_pair's_order": {"agree": 6, "disagree": 0}, "mean_difference": 21.4, "mean_absolute_difference_as_percent_of_the_mean_size": 43.2, "mean_absolute_difference_in_changes_between_members_as_percent_of_their_mean_size": 29.2}, "CCSD(T) against ωB97M-V": {"on_each_member's_sign": {"agree": 4, "disagree": 0}, "on_each_pair's_order": {"agree": 6, "disagree": 0}, "mean_difference": 5.0, "mean_absolute_difference_as_percent_of_the_mean_size": 10.1, "mean_absolute_difference_in_changes_between_members_as_percent_of_their_mean_size": 5.1}, "ωB97M-V in C-PCM against ωB97M-V": {"on_each_member's_sign": {"agree": 4, "disagree": 0}, "on_each_pair's_order": {"agree": 5, "disagree": 0, "too_close_to_tell": 1}, "mean_difference": 1.42, "mean_absolute_difference_as_percent_of_the_mean_size": 3.8, "mean_absolute_difference_in_changes_between_members_as_percent_of_their_mean_size": 4.2}}}]}